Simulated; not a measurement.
{"material": "P6₃/mmc Sr(0001) on Fm-3m PbS(111)", "family": "metals on semiconductors and insulators", "design": {"substrate": "PbS", "film": "Sr", "fit": 1}, "method": "Our DFT code. r²SCAN+rVV10 with PAW at 480 eV and a dipole correction, on two stoichiometric slabs that meet at one interface, in vacuum. A metal's slab is about 12 Å thick, and another's about 18 to 22 Å, or less in the densest crystals. The learned potential PET-MAD, with D3, thins the strained film, relaxes each slab's far face, and searches the placings of a few stored endings. It moves a magnetic metal, and some other magnets, only as a whole, and those thin as a usual metal does. For up to three pairs of endings, DFT then relaxes up to 6 Å on each side of the interface, with the rest of the film rigid, and the same atoms of each slab alone. The values are those of the pair with the highest work of separation less the cost of its two cuts, which is the potential's less what the bare slabs gain in DFT. Band edges are the unstrained bulk crystals' in HSE06, plus spin–orbit shifts from r²SCAN in VASP where an element is as heavy as Cu (in a magnet, only with Se, Br, Te or I). They are lined up by the atoms' potentials in each slab's middle, and followed to the interface along any field there. Where a metal's carriers enter r²SCAN's own bands, they are read just behind the relaxed atoms. The crystals were relaxed once beforehand in VASP's r²SCAN+rVV10, and PET-MAD ranked their faces.", "check_against_measurements": {"summary": "The barriers were compared with published measurements on 249 pairs, whatever face was measured and with a pair's two barriers related by its measured gap, and were 0.45 eV off for electrons and 0.53 for holes (root mean square), with the largest misses on wide gaps. Their differences between two substrates under one metal beat predicting none, though for electrons only narrowly without the gaps of over 5 eV, but those between two metals on one substrate didn't: they were 0.44 eV off against 0.38, though 70% of those measured at 0.2 eV or more had the right sign. The works were compared with those of 62 pairs, mostly from liquid drops on ceramics or glass and then raised by 28% (the median by which the solid metals' calculated surface energies exceed their liquids' measured surface tensions), and were 0.76 J/m² too high on average, most of all on nitrides, SiC and diamond, and their differences were worse than predicting none (1.04 against 0.54 J/m²). The dipole is unchecked. Where two metals' barriers were calculated to differ by 0.65 eV or more, the measured difference was typically a third of that, so a ranking of metals is the calculation's, and may not hold in real contacts. The 25 electron barriers that were calculated at 0.6 eV or less, with 1.5 eV or more for holes, were 0.5 eV too low on average. About a fifth of the library was added after this comparison: most of its magnets, ordered alloys and semimetals, every crystal of over 24 atoms, and those with Pr, Nd or a noble gas. Eleven electron barriers with those metals, seven of them Cr's, were then 0.77 eV off, or 0.43 without Cr on BN, which was 2.2 eV too low. Three more were stopped unfinished.", "properties": {"electron barrier": {"bar": "missed, with an error in a change of substrate of 0.63 eV, against a bar of 0.40 and 1.31 for predicting no change", "least_change_taken_as_resolved": "0.65 eV"}, "hole barrier": {"bar": "missed, with an error in a change of substrate of 0.80 eV, against a bar of 0.40 and 1.71 for predicting no change", "least_change_taken_as_resolved": "0.8 eV"}}, "failed": {"a barrier's change between two metals on one substrate": "an error of 0.44 eV, against a bar of 0.40 and 0.38 for predicting no change", "work of separation": "an error in a change of 1.04 J/m², against a bar of 0.45 and 0.54 for predicting no change"}}, "known_limit": "Against measurements of liquid metals on crystals with a gap, this method's works of separation did worse than predicting no change. They are those of ideal, clean faces, and can be many times the measured ones, above all on diamond, SiC and nitrides. Our DFT code often warns that a k-mesh, which is shifted off Γ, lacks the crystal's symmetry. For 107 bulk crystals with that warning, the HSE06 gaps were within 0.1 eV of VASP's. Its effect on the slabs is untested.", "no_result": "In the learned potential PET-MAD the two crystals' atoms mix at once, so the search found no abrupt interface.", "run_times": ["HSE06 band edges of a bulk crystal in our DFT code (2 atoms): 8 s on 16 vCPUs (AMD EPYC).", "r²SCAN+rVV10 potentials and edges of a bulk crystal in our DFT code (2 atoms): 5 s on 16 vCPUs (AMD EPYC)."]}